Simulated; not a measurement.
{"material": "perovskite SrTiO₃ with 4 Ca for Sr in 8 formula units, with its cations in a quasi-random order, stress-free", "wanted": "its energy against competing phases", "series": ["perovskite SrTiO₃ with 4 M for Sr in 8 formula units, with its cations in a quasi-random order, stress-free: M changes", "perovskite SrTiO₃ with n times 1 Ca for Sr, with its cations in a quasi-random order, stress-free: the share changes", "perovskite ATiO₃ with 4 Ca for A in 8 formula units, with its cations in a quasi-random order, stress-free: A changes", "perovskite SrMO₃ with 4 Ca for Sr in 8 formula units, with its cations in a quasi-random order, stress-free: M changes"], "method": "Plane-wave PAW DFT in VASP 6.6.1 (a patched build, r10), at 0 K and without spin, in a neutral periodic cell, Sr₄Ca₄Ti₈O₂₄. It has a cutoff of 600 eV, mostly the GW potentials, a correction for Pulay stress, and 8 k-points, moved a quarter of a step off Γ. Its cations' order is the one in that cell whose pair correlations are nearest to a random alloy's. The learned potential PET-MAD searched for distortions from 34 shaken starts, and PBEsol relaxed its lowest 3 minima and went on from the lowest. As the cell repeats, its added Ca atoms form an endless network of sites under 4 Å apart. Each functional relaxed the atoms and the lattice itself, and went on downhill wherever a vibration at Γ was unstable, alone or with a strain, whose stiffness was taken from the learned potential. So only distortions with this cell's period were tried. Each other phase has its own search and relaxations, in a cell and on a k-mesh of its own. HSE06's energies are for the r²SCAN+rVV10 structures, as PBEsol's on a fine k-mesh plus the hybrid's change from it on a coarse one.", "definitions": "A formula unit is that of the undoped host, SrTiO₃, with its share of any added or missing atoms. Energies have no zero-point or thermal part, and no surfaces. A cell's framework is the bonds of the cations on Ti's sites, up to 1.3 times each one's mean length. The cell counts as its phase while it keeps most of the ideal framework's bonds, gains few others, and keeps roughly its shape, so it may be tilted, distorted, or rebuilt around a dopant. Coordinations are Hoppe's effective ones. Other compounds of these elements, which weren't tried, may lie lower.", "known_errors": ["These energies have no check against measurements for such oxides.", "In four cases, finer k-meshes moved these energies by up to 1.5 meV per formula unit (6% of that difference), and HSE06's by up to 4 meV (1% of that one).", "A doped cell is one arrangement, and not an average over them. So the arrangement, and the cell's shape, can decide the sign of a change, and of a trend with the share.", "The learned potential slightly favours polar forms. Of the first 135 cells that were searched again from another seed, two ended lower, by 1 and 4 meV per formula unit. "], "a_formula_unit_could_split_into": {"perovskite SrTiO₃": 0.5, "perovskite CaTiO₃": 0.5}, "its energy over the compounds into which it could split, in meV per formula unit": {"methods_agree_on_the_sign": "yes"}, "each_phase_in_r²SCAN+rVV10": {"perovskite": {"space_group": "Pmm2", "a_b_c_A": [3.914, 3.849, 3.84], "volume_per_formula_unit_A3": 57.85, "mean_bond_A_and_coordination": {"Sr": [2.678, 10.3], "Ca": [2.508, 8.2], "Ti": [1.937, 5.6]}, "framework's_bonds": {"ideal": 48, "lost": 0, "new": 0}, "largest_shift_from_an_ideal_site_A": 0.5, "HSE06_gap_eV": 3.61}, "perovskite SrTiO₃": {"space_group": "Cc", "a_b_c_A": [3.899, 3.899, 3.894], "volume_per_formula_unit_A3": 59.2, "mean_bond_A_and_coordination": {"Sr": [2.743, 11.7], "Ti": [1.949, 5.9]}, "framework's_bonds": {"ideal": 24, "lost": 0, "new": 0}, "largest_shift_from_an_ideal_site_A": 0.13, "HSE06_gap_eV": 3.49}, "perovskite CaTiO₃": {"space_group": "Pnma", "a_b_c_A": [3.813, 3.813, 3.802], "volume_per_formula_unit_A3": 55.25, "mean_bond_A_and_coordination": {"Ca": [2.462, 7.7], "Ti": [1.953, 6.0]}, "framework's_bonds": {"ideal": 24, "lost": 0, "new": 0}, "largest_shift_from_an_ideal_site_A": 0.44, "HSE06_gap_eV": 3.97}}, "run_times": ["a search with the learned potential PET-MAD, 3 runs (20 to 40 atoms): 93 to 157 s each on 16 vCPUs (AMD EPYC, Intel Xeon).", "PBEsol relaxation in VASP, 4 runs (40 atoms): 291 to 448 s each on 32 vCPUs (AMD EPYC, Intel Xeon).", "PBEsol forces on displaced atoms in VASP, 5 runs (40 atoms): 858 to 2,093 s each on 32 vCPUs (AMD EPYC, Intel Xeon).", "r²SCAN+rVV10 relaxation in VASP (40 atoms): 1,274 s on 32 vCPUs (AMD EPYC).", "PBEsol permittivity and Born charges by perturbation theory in VASP, 2 runs (40 atoms): 2,431 to 2,744 s each on 32 vCPUs (AMD EPYC).", "r²SCAN+rVV10 forces on displaced atoms in VASP, 4 runs (40 atoms): 904 to 1,155 s each on 32 vCPUs (AMD EPYC).", "r²SCAN+rVV10 relaxation under constant forces in VASP, 2 runs (40 atoms): 1,119 to 1,259 s each on 32 vCPUs (AMD EPYC, Intel Xeon).", "r²SCAN+rVV10 levels on a fine mesh in VASP (40 atoms): 812 s on 32 vCPUs (AMD EPYC).", "PBEsol relaxation under constant forces in VASP (40 atoms): 781 s on 32 vCPUs (AMD EPYC).", "PBEsol levels on a fine mesh in VASP, 2 runs (40 atoms): 461 to 520 s each on 32 vCPUs (AMD EPYC).", "LDA relaxation in VASP (40 atoms): 902 s on 32 vCPUs (AMD EPYC).", "LDA forces on displaced atoms in VASP, 2 runs (40 atoms): 241 to 1,967 s each on 32 vCPUs (AMD EPYC).", "LDA permittivity and Born charges by perturbation theory in VASP (40 atoms): 1,385 s on 32 vCPUs (AMD EPYC).", "LDA relaxation under constant forces in VASP (40 atoms): 432 s on 32 vCPUs (Intel Xeon).", "LDA levels on a fine mesh in VASP (40 atoms): 494 s on 32 vCPUs (AMD EPYC).", "HSE06 single point in VASP, 3 runs (20 to 40 atoms): 371 to 1,207 s each on 32 vCPUs (AMD EPYC).", "dielectric-dependent hybrid single point in VASP (40 atoms): 1,003 s on 32 vCPUs (Intel Xeon).", "PBEsol relaxation in VASP, 4 runs (20 atoms): 103 to 316 s each on 16 vCPUs (AMD EPYC, Intel Xeon).", "PBEsol forces on displaced atoms in VASP, 4 runs (20 atoms): 582 to 1,289 s each on 16 vCPUs (AMD EPYC).", "r²SCAN+rVV10 relaxation in VASP, 3 runs (20 atoms): 293 to 1,237 s each on 16 vCPUs (AMD EPYC).", "PBEsol permittivity and Born charges by perturbation theory in VASP, 2 runs (20 atoms): 872 to 1,308 s each on 16 vCPUs (AMD EPYC).", "r²SCAN+rVV10 forces on displaced atoms in VASP, 6 runs (20 atoms): 498 to 1,066 s each on 16 vCPUs (AMD EPYC, Intel Xeon).", "LDA relaxation in VASP, 2 runs (20 atoms): 141 to 856 s each on 16 vCPUs (AMD EPYC).", "LDA forces on displaced atoms in VASP, 4 runs (20 atoms): 135 to 623 s each on 16 vCPUs (AMD EPYC).", "PBEsol levels on a fine mesh in VASP, 2 runs (20 atoms): 107 to 176 s each on 16 vCPUs (AMD EPYC, Intel Xeon)."]}